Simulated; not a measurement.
{"material": "C2/m Nb₂Se(001) on Cmcm Al₂TiO₅(011)", "family": "metals on semiconductors and insulators", "design": {"substrate": "Al2TiO5", "film": "Nb2Se", "fit": 1}, "method": "One abrupt interface between two stoichiometric slabs in vacuum, at 0 K, with the film strained to the substrate. Indices are on the axes of each space group's standard setting. Each crystal was relaxed beforehand in r²SCAN+rVV10 in VASP. The learned potential PET-MAD ranked its faces and endings, and with D3 chose the arrangement, and but for magnetic metals and some other magnets set the film's thinning and inner displacements and each slab's far face, which DFT holds as they are. r²SCAN+rVV10 in our DFT code (PAW, 480 eV, dipole correction) relaxed up to 6 Å on each side of the interface, and the same atoms of each slab alone, for up to three pairs of endings. The values are those of the pair with the highest work of separation less the cost of its two cuts, which is the potential's less what the bare slabs gain in DFT. Band edges are those of the unstrained bulk crystals in HSE06, plus any spin–orbit shift from r²SCAN in VASP, lined up by the atoms' potentials in each slab's middle, and followed to the interface along any field there.", "check_against_measurements": {"summary": "The barriers were compared with published measurements on 249 pairs, whatever face was measured and with a pair's two barriers related by its measured gap, and were 0.45 eV off for electrons and 0.53 for holes (root mean square), with the largest misses on wide gaps. Their differences between two substrates under one metal beat predicting none, though for electrons only narrowly without the gaps of over 5 eV, but those between two metals on one substrate didn't: they were 0.44 eV off against 0.38, though 70% of those measured at 0.2 eV or more had the right sign. The works were compared with those of 62 pairs, mostly from liquid drops on ceramics or glass and then raised by 28% (the median by which the solid metals' calculated surface energies exceed their liquids' measured surface tensions), and were 0.76 J/m² too high on average, most of all on nitrides, SiC and diamond, and their differences were worse than predicting none (1.04 against 0.54 J/m²). The dipole is unchecked. Where two metals' barriers were calculated to differ by 0.65 eV or more, the measured difference was typically a third of that, so a ranking of metals is the calculation's, and may not hold in real contacts. The 25 electron barriers that were calculated at 0.6 eV or less, with 1.5 eV or more for holes, were 0.5 eV too low on average. About a fifth of the library was added after this comparison: most of its magnets, ordered alloys and semimetals, every crystal of over 24 atoms, and those with Pr, Nd or a noble gas. Eleven electron barriers with those metals, seven of them Cr's, were then 0.77 eV off, or 0.43 without Cr on BN, which was 2.2 eV too low. Three more were stopped unfinished.", "properties": {"electron barrier": {"bar": "missed, with an error in a change of substrate of 0.63 eV, against a bar of 0.40 and 1.31 for predicting no change", "least_change_taken_as_resolved": "0.65 eV"}, "hole barrier": {"bar": "missed, with an error in a change of substrate of 0.80 eV, against a bar of 0.40 and 1.71 for predicting no change", "least_change_taken_as_resolved": "0.8 eV"}}, "failed": {"a barrier's change between two metals on one substrate": "an error of 0.44 eV, against a bar of 0.40 and 0.38 for predicting no change", "work of separation": "an error in a change of 1.04 J/m², against a bar of 0.45 and 0.54 for predicting no change"}}, "known_limit": "Against measurements of liquid metals on crystals with a gap, this method's works of separation did worse than predicting no change. They are those of ideal, clean faces, and can be many times the measured ones, above all on diamond, SiC and nitrides. Our DFT code often warns that a k-mesh, which is shifted off Γ, lacks the crystal's symmetry. For 107 bulk crystals with that warning, the HSE06 gaps were within 0.1 eV of VASP's. Its effect on the slabs is untested.", "warnings": ["Nothing tests how far the two crystals would react in time, or whether this interface could be grown. Other faces, endings or oxygen contents can give very different values."], "caution": "Some of these results are doubtful; see the notes after them.", "substrate": {"formula": "Al2TiO5", "space_group": "Cmcm", "lattice_lengths_A": [3.59, 9.327, 9.641], "face": "(011)", "cells_in_the_ending": 1, "outer_planes_before_relaxing": "O, AlTiO at 0.6 Å, O₂ at 1.0 Å, Al at 1.4 Å (the cut goes through a plane of O₂, and leaves it partly filled, with O)", "on_the_relaxed_bare_face": "each element's outermost atom lies at a depth of 0.0 Å for O, 0.5 Å for Ti and 0.7 Å for Al", "hse06_gap_eV": 4.72, "r2scan_rvv10_gap_without_spin_orbit_coupling_eV": 3.43, "spin_orbit_coupling_included": false, "bare_ionisation_energy_eV": 7.76, "bare_electron_affinity_eV": 3.03}, "film": {"formula": "Nb2Se", "space_group": "C2/m", "lattice_lengths_A": [13.995, 3.426, 9.312], "face": "(001)", "cells_in_the_ending": 1, "outer_planes_before_relaxing": "NbSe, Se at 0.6 Å, Nb₂ at 2.3 Å, Nb at 2.6 Å", "on_the_relaxed_bare_face": "each element's outermost atom lies at a depth of 0.0 Å for Se and 0.2 Å for Nb", "note": "The lattice lengths are the unstrained crystal's, and the bare levels the strained film's.", "bare_work_function_eV": 3.68}, "fit": "2 cells of Nb₂Se(001) on 1 of Al₂TiO₅(011), with [010] along [100], in 48.2 Å² and 144 atoms; the film is strained by +4.8% and −4.2% in the plane and +0.1% along its normal", "values": {"electron_barrier_eV": 0.58, "hole_barrier_eV": 4.14, "work_of_separation_J_per_m2": 0.76, "shortest_distance_across_A": 2.23, "interface_dipole_eV": 0.06}, "standard_errors": {"electron_barrier_eV": 0.2, "hole_barrier_eV": 0.2, "interface_dipole_eV": 0.2}, "definitions": {"electron_barrier_eV": "The substrate's conduction edge less the Fermi level.", "hole_barrier_eV": "The Fermi level less the substrate's valence edge.", "work_of_separation_J_per_m2": "The energy to part the interface into two relaxed slabs, with the film still strained.", "shortest_distance_across_A": "The shortest distance between an atom of the substrate and one of the film.", "interface_dipole_eV": "How far joining raises the film's levels against the substrate's, from where a common vacuum level puts them.", "standard_errors": "Rough allowances for tied endings, a field in a slab, charge in r²SCAN's bands or a semimetal's gap on the k-mesh. They aren't statistical, and leave out the method's own error."}, "search": ["the learned potential PET-MAD, with D3's dispersion, relaxed 32 placings, and has a work of separation of 1.04 J/m² for this one", "Al₂TiO₅ ends, before relaxing and in one cell of its face, in O, AlTiO at 0.6 Å, O₂ at 1.0 Å, Al at 1.4 Å (the cut goes through a plane of O₂, and leaves it partly filled, with O)", "Nb₂Se ends, before relaxing and in one cell of its face, in NbSe, Se at 0.6 Å, Nb₂ at 2.3 Å, Nb at 2.6 Å"], "other_endings": [], "bonding": "shortest distance across 2.23 Å (Nb–O, the film's atom first); contacts within 1.17 times their covalent radii and 0.7 Å of both atoms' shortest: Nb–O 4.2 per nm² at 2.23–2.45 Å, Nb–Al 2.1 per nm² at 3.05 Å", "structure": {"cell_A": [[3.59, 0.0, 0.0], [0.0, 13.414, 0.0], [0.0, 0.0, 51.2]], "symbols": "O Ti O Al O O Al O O Al O O Al O Ti O O Ti O Al O O Al O O Al O O Al O Ti O O Ti O Al O O Al O O Al O O Al O Ti O O Ti O Al O O Al O O Al O O Al O Ti O O Ti O Al O O Al O O Al O O Al O Ti O O Ti O Al O O Al O O Al O O Al O Ti O Nb Se Se Nb Nb Nb Nb Nb Nb Se Se Nb Nb Se Se Nb Nb Nb Nb Nb Nb Se Se Nb Nb Se Se Nb Nb Nb Nb Nb Nb Se Se Nb Nb Se Se Nb Nb Nb Nb Nb Nb Se Se Nb", "substrate_atoms": 96, "positions_from_the_learned_potential_A": [[1.79, 4.04, 6.63], [3.59, 4.65, 7.13], [3.59, 6.42, 6.97], [1.8, 2.24, 7.36], [0.0, 2.46, 7.38], [1.79, 0.44, 7.55], [3.59, 7.83, 8.05], [3.59, 9.71, 8.1], [1.79, 8.04, 8.33], [1.79, 9.98, 8.65], [3.59, 4.51, 8.92], [1.79, 2.38, 9.22], [3.59, 2.61, 9.45], [1.79, 11.67, 9.32], [1.79, 0.11, 9.26], [0.0, 7.18, 9.91], [3.59, 0.66, 9.89], [1.8, 7.69, 10.44], [1.79, 9.51, 10.44], [0.0, 5.22, 10.58], [1.8, 5.6, 10.8], [3.59, 3.41, 11.07], [1.79, 11.2, 11.21], [1.79, 13.1, 11.55], [3.59, 11.37, 11.62], [3.59, 13.34, 11.95], [1.8, 7.67, 12.24], [3.59, 5.48, 12.51], [1.8, 5.85, 12.75], [3.59, 1.54, 12.83], [0.0, 3.38, 12.88], [1.8, 10.4, 13.22], [1.8, 3.9, 13.42], [0.0, 10.93, 13.76], [0.0, 12.76, 13.81], [1.8, 8.45, 13.89], [0.0, 8.82, 14.13], [1.8, 6.63, 14.4], [3.59, 0.97, 14.64], [3.59, 2.93, 14.97], [1.8, 1.2, 15.02], [1.8, 3.16, 15.35], [0.0, 10.92, 15.59], [1.8, 8.72, 15.86], [0.0, 9.09, 16.11], [1.8, 4.79, 16.19], [1.8, 6.62, 16.24], [0.0, 0.23, 16.57], [0.0, 7.14, 16.78], [1.8, 0.75, 17.11], [1.8, 2.59, 17.16], [3.59, 11.69, 17.24], [1.8, 12.07, 17.48], [3.59, 9.87, 17.75], [1.8, 4.21, 17.99], [1.8, 6.17, 18.32], [0.0, 4.44, 18.37], [0.0, 6.41, 18.71], [1.8, 0.74, 18.94], [3.59, 11.96, 19.21], [1.8, 12.34, 19.46], [3.59, 8.03, 19.54], [0.0, 9.86, 19.59], [1.8, 3.48, 19.92], [1.8, 10.38, 20.13], [0.0, 4.0, 20.46], [0.0, 5.83, 20.51], [1.8, 1.52, 20.59], [0.0, 1.9, 20.83], [1.79, 13.09, 21.1], [3.59, 7.47, 21.36], [3.59, 9.4, 21.75], [1.79, 7.68, 21.88], [1.79, 9.61, 22.1], [0.0, 3.94, 22.31], [1.8, 1.74, 22.54], [0.0, 2.12, 22.72], [1.8, 11.23, 22.95], [1.8, 13.07, 22.88], [0.0, 6.81, 23.56], [0.0, 0.12, 23.43], [1.8, 7.32, 24.17], [1.8, 9.1, 24.16], [0.0, 4.91, 23.79], [1.8, 5.11, 24.03], [3.59, 2.62, 24.42], [1.8, 10.83, 24.74], [1.8, 12.76, 25.03], [3.59, 11.07, 25.27], [3.59, 12.94, 25.27], [1.8, 6.91, 26.03], [0.0, 4.85, 25.69], [1.8, 5.08, 25.9], [0.0, 0.85, 26.51], [0.0, 2.71, 26.13], [1.79, 3.33, 26.47], [3.59, 6.91, 44.34], [1.8, 8.84, 44.57], [1.79, 5.0, 44.16], [3.59, 9.5, 42.52], [1.79, 7.18, 42.3], [0.0, 4.97, 42.15], [1.8, 9.42, 40.16], [0.0, 7.25, 40.03], [1.8, 4.93, 39.82], [0.0, 9.4, 38.2], [0.0, 5.6, 37.82], [1.8, 7.52, 37.66], [0.01, 6.46, 35.34], [1.8, 8.38, 35.18], [1.8, 4.58, 34.81], [0.0, 9.05, 33.18], [1.8, 6.73, 32.98], [0.0, 4.6, 32.84], [1.8, 8.99, 30.75], [0.0, 6.85, 30.64], [1.8, 4.56, 30.51], [0.0, 8.97, 28.72], [0.0, 5.18, 28.52], [1.8, 7.09, 28.34], [1.79, 0.21, 44.34], [0.0, 2.13, 44.57], [3.59, 11.7, 44.16], [1.79, 2.8, 42.52], [3.59, 0.48, 42.3], [1.8, 11.67, 42.15], [0.0, 2.71, 40.16], [1.8, 0.54, 40.03], [0.0, 11.64, 39.82], [1.8, 2.7, 38.2], [1.8, 12.31, 37.82], [0.0, 0.81, 37.66], [1.8, 13.17, 35.34], [0.0, 1.68, 35.18], [0.01, 11.28, 34.81], [1.8, 2.34, 33.18], [0.01, 0.03, 32.98], [1.8, 11.24, 32.84], [0.0, 2.3, 30.95], [1.8, 0.06, 30.74], [0.01, 11.19, 30.47], [1.8, 2.26, 29.05], [1.8, 11.89, 28.45], [0.0, 0.38, 28.61]], "relaxed_positions_A": [[1.79, 4.04, 6.63], [3.59, 4.65, 7.13], [3.59, 6.42, 6.97], [1.8, 2.24, 7.36], [0.0, 2.46, 7.38], [1.79, 0.44, 7.55], [3.59, 7.83, 8.05], [3.59, 9.71, 8.1], [1.79, 8.04, 8.33], [1.79, 9.98, 8.65], [3.59, 4.51, 8.92], [1.79, 2.38, 9.22], [3.59, 2.61, 9.45], [1.79, 11.67, 9.32], [1.79, 0.11, 9.26], [0.0, 7.18, 9.91], [3.59, 0.66, 9.89], [1.8, 7.69, 10.44], [1.79, 9.51, 10.44], [0.0, 5.22, 10.58], [1.8, 5.6, 10.8], [3.59, 3.41, 11.07], [1.79, 11.2, 11.21], [1.79, 13.1, 11.55], [3.59, 11.37, 11.62], [3.59, 13.34, 11.95], [1.8, 7.67, 12.24], [3.59, 5.48, 12.51], [1.8, 5.85, 12.75], [3.59, 1.54, 12.83], [0.0, 3.38, 12.88], [1.8, 10.4, 13.22], [1.8, 3.9, 13.42], [0.0, 10.93, 13.76], [0.0, 12.76, 13.81], [1.8, 8.45, 13.89], [0.0, 8.82, 14.13], [1.8, 6.63, 14.4], [3.59, 0.97, 14.64], [3.59, 2.93, 14.97], [1.8, 1.2, 15.02], [1.8, 3.16, 15.35], [0.0, 10.92, 15.59], [1.8, 8.72, 15.86], [0.0, 9.09, 16.11], [1.8, 4.79, 16.19], [1.8, 6.62, 16.24], [0.0, 0.23, 16.57], [0.0, 7.14, 16.78], [1.8, 0.75, 17.11], [1.8, 2.59, 17.16], [3.59, 11.69, 17.24], [1.8, 12.07, 17.48], [3.59, 9.87, 17.75], [1.8, 4.21, 17.99], [1.8, 6.17, 18.32], [0.0, 4.44, 18.37], [0.0, 6.41, 18.71], [1.8, 0.74, 18.94], [3.59, 11.96, 19.21], [1.8, 12.34, 19.46], [3.59, 8.03, 19.54], [0.0, 9.86, 19.59], [1.8, 3.48, 19.92], [1.8, 10.38, 20.13], [0.0, 4.0, 20.46], [0.0, 5.83, 20.51], [1.8, 1.52, 20.59], [0.0, 1.9, 20.83], [1.8, 13.1, 21.1], [3.59, 7.46, 21.4], [3.59, 9.41, 21.74], [1.8, 7.68, 21.83], [1.8, 9.58, 22.17], [0.0, 3.97, 22.28], [1.8, 1.77, 22.53], [0.0, 2.15, 22.74], [1.8, 11.26, 22.92], [1.8, 13.1, 22.9], [0.0, 6.79, 23.51], [0.0, 0.18, 23.45], [1.8, 7.27, 24.17], [1.8, 9.11, 24.08], [0.0, 4.81, 23.88], [1.8, 5.1, 24.09], [3.59, 2.78, 24.4], [1.8, 10.82, 24.72], [1.8, 12.76, 25.02], [3.59, 11.07, 25.24], [3.59, 12.94, 25.3], [1.8, 7.0, 25.98], [0.0, 4.92, 25.76], [1.8, 5.15, 26.0], [0.0, 0.9, 26.46], [0.0, 2.75, 26.17], [1.8, 3.34, 26.48], [3.59, 6.89, 44.37], [1.79, 8.81, 44.6], [1.79, 4.97, 44.19], [3.58, 9.48, 42.55], [1.79, 7.16, 42.33], [-0.0, 4.94, 42.18], [1.79, 9.39, 40.19], [-0.0, 7.23, 40.06], [1.79, 4.91, 39.85], [-0.0, 9.38, 38.22], [-0.0, 5.57, 37.84], [1.79, 7.49, 37.69], [0.0, 6.44, 35.37], [1.8, 8.36, 35.21], [1.8, 4.55, 34.84], [-0.0, 9.02, 33.21], [1.8, 6.71, 33.0], [0.0, 4.58, 32.88], [1.8, 8.92, 30.8], [0.0, 6.78, 30.7], [1.8, 4.48, 30.61], [0.0, 8.92, 28.77], [0.0, 5.09, 28.57], [1.8, 7.0, 28.43], [1.79, 0.18, 44.37], [-0.0, 2.1, 44.6], [3.59, 11.68, 44.19], [1.79, 2.77, 42.55], [3.59, 0.45, 42.33], [1.79, 11.65, 42.18], [-0.0, 2.69, 40.19], [1.79, 0.52, 40.06], [-0.0, 11.62, 39.85], [1.79, 2.67, 38.22], [1.79, 12.28, 37.84], [-0.0, 0.78, 37.69], [1.8, 13.14, 35.37], [0.0, 1.65, 35.21], [0.0, 11.26, 34.84], [1.79, 2.32, 33.21], [0.0, 0.0, 33.0], [1.8, 11.24, 32.85], [0.0, 2.24, 30.98], [1.8, 0.01, 30.76], [0.0, 11.12, 30.53], [1.8, 2.21, 29.06], [1.8, 11.85, 28.43], [0.0, 0.34, 28.62]], "largest_force_eV_per_A": 0.038}, "notes_on_the_results": {"warnings": ["Al₂TiO₅'s bare levels, and so the dipole, are those of its partly filled plane, and may be far from a real surface's. So may the line-up, where the crystals hardly bond.", "The Fermi level has reached r²SCAN's own conduction band, whose carriers hold it back, so the barriers are less sure. The edges are read just behind the relaxed atoms."]}, "run_times": ["structure search with the learned potential PET-MAD and D3 (144 atoms): 435 s on 16 vCPUs (AMD EPYC).", "r²SCAN+rVV10 potentials and edges of a bulk crystal in our DFT code (16 atoms): 7 s on 16 vCPUs (AMD EPYC).", "HSE06 band edges of a bulk crystal in our DFT code (16 atoms): 11 s on 16 vCPUs (AMD EPYC).", "r²SCAN+rVV10 relaxation of a slab in our DFT code, 3 runs (48 to 144 atoms): 104 to 545 s each on 16 vCPUs (AMD EPYC).", "r²SCAN+rVV10 single point of a slab in our DFT code (144 atoms): 263 s on 60 vCPUs (Intel Xeon).", "r²SCAN+rVV10 single point of a slab in our DFT code, 2 runs (48 to 96 atoms): 65 to 123 s each on 16 vCPUs (AMD EPYC)."]}